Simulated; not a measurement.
{"what": "One Ar atom of 25 eV hits bare MgO(100), along the normal, as an ion from a plasma would", "aimed_at": "a point 0.1 Å from the highest Mg atom", "series": "Other records change one of the energy, the projectile, the angle, the aim and the surface.", "method": "Born–Oppenheimer dynamics on r²SCAN forces from plane-wave PAW DFT in VASP, at a cutoff of 400 eV, with the PAW files Mg_pv, O_GW_new and Ar_GW, the Γ point, Gaussian smearing of 0.08 eV and no dipole correction. Our script moved the atoms by velocity Verlet, with a varying time step. The slab was relaxed in r²SCAN, to forces of 0.03 eV/Å, and starts at rest, with no thermal or zero-point motion. The Ar arrives as a neutral atom with 25 eV far from the surface, and stands for an ion that has been neutralised on its way in. The atoms at the slab's back are on weak springs, with friction and a mass of at least 16 daltons, so that they take up the shock as a deep solid would. Atoms over 4.7 Å to the side of the first contact have a weaker friction, which takes up what would have spread sideways, unless the projectile has touched them or they're off their sites. Spin-polarised states are tried as atoms come loose. They're also tried every 70 steps while a bond is broken. If a trial's state is lower, and the atom or group that gains the moment is loose, that gets the difference back as motion, having been pulled back by too high a state. Otherwise the difference is lost. Whatever comes clear of the slab is taken out of the cell, and its energy is corrected for the rest of its way by calculating it and the slab apart. The run ends 60 fs after the last atom had 1 eV or was on its way out, or at a limit of time or steps. It goes on for up to 510 fs after the hardest collision while a halogen, or a projectile heavier than He, is driven in and most of the energy is potential, since it may then rebound. If a bond has changed, an atom other than H is over 2 Å from its place, or the slab has gained or lost an atom, it's then relaxed with its back held, which is a sudden quench.", "surface": "The slab was cut from the bulk crystal, with 3 planes, of which the lowest is held. Its back is bare and relaxed. For this impact it was thickened by 6.2 Å of its crystal. The cell is Mg₉₆O₉₆, over 141 Å², and 10.5 Å thick. Here only 32 atoms count as its back, and the rest are free.", "known_errors": "This is one trajectory, and no yield or mean. The first collision changes smoothly with the aim and the energy, but what leaves and what damage stays can change wholly with a shift of a few tenths of an Å, as a real surface's vibrations would bring. The surface is undamaged, where one under a plasma is soon disordered. The electrons stay in their ground state, so an ion's neutralisation energy and any heating of the electrons are left out. The usual cells' sizes and frictions were tested with the learned potential NEP89 and a ZBL repulsion, on 780 impacts of Ar at 25 to 75 eV on 13 surfaces, against cells of about 800 to 1,500 atoms, which for the amorphous ones were wider but no deeper. The projectile's fate was the same in 97%, and the energy that it kept differed by a mean 0.4% of the impact's. Where either cell lost an atom off its top, both lost as many in about 70%. The counts of broken bonds differed by 28% of their mean. This sort of impact hasn't been checked against measurements.", "doubts": ["Some of these results are doubtful; see the notes after them."], "depths": "Depths count down from the host's top, which is the highest atom of its own elements in the slab at rest, outside any loose molecule, and are negative above that. Bonds are judged by distance.", "first_atoms_near_the_line_of_flight_in_r²SCAN": [{"atom": "Mg", "depth_Å": 0.04, "off_the_line_by_Å": 0.1, "bonded_to": "5 O", "its_shortest_bond_Å": 2.06, "Bader_charge_e": 1.73}, {"atom": "O", "depth_Å": 2.11, "off_the_line_by_Å": 0.09, "bonded_to": "6 Mg", "its_shortest_bond_Å": 2.06, "Bader_charge_e": -1.73}, {"atom": "Mg", "depth_Å": 4.2, "off_the_line_by_Å": 0.1, "bonded_to": "6 O", "its_shortest_bond_Å": 2.09, "Bader_charge_e": 1.73}, {"atom": "O", "depth_Å": 6.3, "off_the_line_by_Å": 0.09, "bonded_to": "6 Mg", "its_shortest_bond_Å": 2.09, "Bader_charge_e": -1.73}], "outcome_in_r²SCAN": "The Ar is reflected, and keeps 3.67 eV (14.7% of its energy). Nothing else leaves within 217 fs. No bond is left broken or new.", "the_trajectory_in_r²SCAN": {"fs": 217, "steps": 105, "the_projectile's_greatest_depth_Å": -0.96, "its_closest_approaches_Å": {"Mg": 1.51, "O": 2.32}, "what_came_clear": [{"what": "Ar", "through": "the top", "clear_after_fs": 157, "kinetic_energy_far_away_eV": 3.67, "degrees_from_the_normal": 8, "turned_by_degrees": 172, "cost_of_the_rest_of_its_way_when_taken_out_eV": 0.01}], "greatest_kinetic_energy_of_one_of_the_slab's_atoms_eV": {"Mg": {"in_the_trajectory": 13.0, "from_a_head-on_collision_of_two_free_atoms": 23.52}, "O": {"in_the_trajectory": 10.62, "from_a_head-on_collision_of_two_free_atoms": 20.42}}, "where_the_energy_is_at_the_end_eV": {"the_motion_of_all_that_left": 3.67, "the_motion_of_all_that_stayed": 7.29, "potential_energy": 7.58, "taken_up_by_friction": 7.01, "lost_by_the_total's_error": -0.54}, "some_steps": {"columns": ["fs", "the projectile's depth, Å", "its kinetic energy, eV", "its nearest atom, Å", "the slab's kinetic energy, eV", "the potential energy, eV"], "rows": [[1.2, -4.02, 25.03, "Mg 4.06", 0.0, -0.03], [7.1, -3.37, 25.07, "Mg 3.41", 0.0, -0.05], [13.0, -2.72, 25.04, "Mg 2.76", 0.0, 0.0], [18.9, -2.07, 24.13, "Mg 2.11", 0.01, 0.9], [25.3, -1.43, 14.31, "Mg 1.56", 1.69, 9.1], [26.8, -1.32, 9.7, "Mg 1.51", 4.22, 11.26], [61.1, -1.11, 0.61, "Mg 2.23", 8.39, 16.24], [83.2, -1.7, 2.7, "Mg 2.24", 9.5, 12.39], [100.2, -2.37, 3.6, "Mg 2.66", 10.0, 10.06], [115.2, -3.0, 3.74, "Mg 3.07", 9.83, 9.46], [130.1, -3.63, 3.72, "Mg 3.48", 9.84, 8.8], [145.1, -4.26, 3.69, "Mg 4.01", 9.21, 8.68], [187.1, null, null, null, 8.15, 7.86]]}}, "the_hardest_collision": {"about": "The step with the greatest force on the projectile, before anything had left. Its potential energy counts from the slab at rest and the projectile far away, and is a single point in each method on r²SCAN's structures.", "fs": 26.8, "depth_Å": -1.32, "nearest_atom": "Mg", "distance_Å": 1.51, "r²SCAN_force_eV_per_Å": 43.4, "the_projectile's_kinetic_energy_eV": 9.7, "potential_energy_eV": {"r²SCAN": 11.26, "r²SCAN+rVV10": 11.1, "PBEsol": 10.79, "RPBE": 11.89, "HSE06": 11.21}, "the_methods'_spread": "1.10 eV, which is 4% of the impact's energy"}, "starting_structure": {"about": "36 atoms at and beneath the first contact, relaxed in r²SCAN. All places are in Cartesian Å, with x and y from the aim, and z from the host's top. The line of flight crosses x = y = 0 at z = -0.04.", "cell": [[11.866, 0.0, 0.0], [0.0, 11.866, 0.0], [0.0, 0.0, 24.5]], "r²SCAN_gap_on_these_k-points_eV": 4.3, "atoms": ["O 1.40 1.46 0.00", "O 1.40 -1.51 0.00", "O -1.57 1.46 0.00", "O -1.57 -1.51 0.00", "O 4.37 1.46 0.00", "O 4.37 -1.51 0.00", "O 1.40 4.42 0.00", "O 1.40 -4.48 0.00", "O -1.57 4.42 0.00", "O -1.57 -4.48 0.00", "Mg -0.09 -0.03 -0.04", "Mg 2.87 -0.03 -0.04", "Mg -0.09 2.93 -0.04", "Mg -0.09 -3.00 -0.04", "Mg -3.06 -0.03 -0.04", "Mg 2.87 2.93 -0.04", "Mg 2.87 -3.00 -0.04", "Mg -3.06 2.93 -0.04", "Mg -3.06 -3.00 -0.04", "Mg 1.39 1.45 -2.10", "Mg 1.39 -1.52 -2.10", "Mg -1.57 1.45 -2.10", "Mg -1.57 -1.52 -2.10", "O -0.09 -0.03 -2.11", "O 2.88 -0.03 -2.11", "O -0.09 2.94 -2.11", "O -0.09 -3.00 -2.11", "O -3.05 -0.03 -2.11", "O 2.88 2.94 -2.11", "O 2.88 -3.00 -2.11", "O -3.05 2.94 -2.11", "Mg -0.09 -0.03 -4.20", "O 1.40 1.46 -4.19", "O 1.40 -1.51 -4.19", "O -1.57 1.46 -4.19", "O -1.57 -1.51 -4.19"]}, "notes_on_the_results": {"doubts": ["The total energy rose by up to 0.56 eV (2% of the impact's energy)."]}, "run_times": ["r²SCAN relaxation in VASP (192 atoms): 1,976 s on 32 vCPUs (AMD EPYC).", "single points of a free atom or molecule in VASP, in several spin states (r²SCAN) (1 atoms): 32 s on 16 vCPUs (AMD EPYC).", "a leg of a r²SCAN trajectory in VASP, 2 runs (193 atoms): 7,363 to 7,686 s each on 32 vCPUs (Intel Xeon).", "single points in VASP (r²SCAN, r²SCAN+rVV10, PBEsol, RPBE), 2 runs (192 to 193 atoms): 692 to 846 s each on 32 vCPUs (AMD EPYC, Intel Xeon).", "single points of a free atom or molecule in VASP, in several spin states (r²SCAN, r²SCAN+rVV10, PBEsol, RPBE) (1 atoms): 54 s on 16 vCPUs (AMD EPYC).", "r²SCAN single point in VASP, with Bader's charges by critic2 (192 atoms): 339 s on 32 vCPUs (AMD EPYC).", "single points in VASP (r²SCAN, HSE06), 2 runs (192 to 193 atoms): 2,002 to 2,334 s each on 32 vCPUs (AMD EPYC, Intel Xeon).", "single points of a free atom or molecule in VASP, in several spin states (r²SCAN, HSE06) (1 atoms): 52 s on 16 vCPUs (AMD EPYC)."]}